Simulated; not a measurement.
{"formula": "Rb3YAs2S8", "space_group": "P2_1", "property": "orbital make-up of the electronic states", "method": {"name": "r²SCAN+rVV10, with Löwdin's projections of the states", "program": "our DFT code", "known_error": "In our tests on 61 crystals, our DFT code and VASP agreed within 0.05 eV on a centre and 1 point on a share nine times in ten, but another choice of orbitals often changes a share by 10 to 60% of itself, and typically moves a centre by 0.1 eV, or by 0.3 for an early metal's d and 0.7 for a metal's p."}, "notes": ["Our DFT code projects the states on free atoms' orbitals, made orthogonal by Löwdin's method, and our own script averages over energy, so counts and shares are approximate.", "A shell's centre is the mean energy of the middle 80% of its filled states, over all its element's atoms, and its marks are the means around their 10% and 90% points. Its count includes its share of the bonds, so a formally empty shell has one too.", "Energies are from the valence-band top, and states are counted down to −17 eV. A shell may have gaps between its marks, so its centre is a mean and needn't be a level. Weight in a distant band can pull a mark far out, and the centre too.", "The shares of the highest filled and the lowest empty state are means over any states that are degenerate with them. Those within 0.3 eV can differ, since a flatter band nearby can outweigh that state.", "The rest of the states lies in shells that aren't named, such as most elements' outer s, or in no orbital, as between the atoms. Most metals' empty p shells aren't projected on, so their neighbours' counts and shares take in part of that weight.", "The d shell of Y is wide enough to take in part of the neighbours' states, so its weight in the filled states can be too high.", "These states are calculated without spin–orbit coupling, which would split Rb 4p.", "The remaining notes are on the crystal's structure and ground state.", "The gap in r²SCAN+rVV10 is typically 20 to 30% too narrow, by our tests."], "values": {"filled_shells": {"Rb 4p": {"electrons_per_atom": 6.0, "centre_eV": -10.01, "lower_mark_eV": -10.3, "upper_mark_eV": -9.8}, "Y 4d": {"electrons_per_atom": 1.7, "centre_eV": null, "lower_mark_eV": null, "upper_mark_eV": -1.1}, "As 4s": {"electrons_per_atom": 1.4, "centre_eV": -12.93, "lower_mark_eV": -15.6, "upper_mark_eV": -7.9}, "As 4p": {"electrons_per_atom": 2.8, "centre_eV": null, "lower_mark_eV": null, "upper_mark_eV": -3.9}, "S 3p": {"electrons_per_atom": 4.7, "centre_eV": -1.92, "lower_mark_eV": -5.1, "upper_mark_eV": -0.4}}, "shares_within_0.3_eV_of_the_valence_band_top_percent": {"S 3p": 97, "Y 4d": 1, "the rest": 2}, "shares_within_0.3_eV_of_the_conduction_band_bottom_percent": {"S 3p": 52, "As 4s": 26, "Y 4d": 13, "As 4p": 1, "the rest": 8}, "shares_of_the_highest_filled_state_percent": {"S 3p": 97, "Y 4d": 1, "the rest": 2}, "shares_of_the_lowest_empty_state_percent": {"S 3p": 52, "As 4s": 27, "Y 4d": 11, "As 4p": 1, "the rest": 9}}, "structure": {"cell": {"a": 9.351, "b": 6.804, "c": 12.065, "beta": 90.52}, "sites": [["Rb", "2a", 0.0898, 0, 0.1573], ["Rb", "2a", 0.1229, 0.4984, 0.3911], ["Rb", "2a", 0.3584, 0.5006, 0.9319], ["Y", "2a", 0.3901, 0.0176, 0.6392], ["As", "2a", 0.1466, -0.0011, 0.8341], ["As", "2a", 0.4059, 0.9822, 0.3476], ["S", "2a", 0.0662, 0.4932, 0.1034], ["S", "2a", 0.1786, 0.2543, 0.7261], ["S", "2a", 0.1829, 0.7567, 0.7176], ["S", "2a", 0.2143, 0.992, 0.4489], ["S", "2a", 0.3161, -0.0022, 0.9547], ["S", "2a", 0.4013, 0.7298, 0.2395], ["S", "2a", 0.4203, 0.2503, 0.2531], ["S", "2a", 0.4224, 0.4186, 0.5338]], "relaxed_in": "r²SCAN+rVV10", "starting_structure": "a guess, made by putting other elements into another crystal's structure, and relaxing or resizing it with learned potentials"}, "ground_state": {"method": "r²SCAN+rVV10", "program": "our DFT code", "energy_above_hull_meV_per_atom": 0, "magnetic_order": "none"}, "notes_on_the_results": {"notes": ["Part of Y 4d lies far down, among the s bands, which pull its lower mark down to −12.1 eV, and can pull its centre too, which comes out at −3.42 eV, so neither is given as a value.", "Part of As 4p lies far down, among the s bands, which pull its lower mark down to −12.5 eV, and can pull its centre too, which comes out at −6.82 eV, so neither is given as a value.", "The highest energy at which Rb 4p holds most of the states is −9.72 eV, and the next band begins 0.85 eV above that."]}, "run_times": {"this_property": ["Our DFT code, r²SCAN+rVV10 single point with density of states (28 atoms, 36 k-points, 240-point k-mesh for the density of states): 1.7 min on 16 vCPUs (AMD EPYC)."]}}